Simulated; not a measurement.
{"what": "One O atom of 25 eV hits bare W(110), along the normal, as an ion from a plasma would", "aimed_at": "point 1 of an evenly scattered sequence", "series": "Other records change one of the energy, the projectile, the angle, the aim and the surface.", "method": "Born–Oppenheimer dynamics on r²SCAN forces from plane-wave PAW DFT in VASP, at a cutoff of 400 eV, with the PAW files W_sv_GW and O_GW_new, the Γ point, Gaussian smearing of 0.2 eV and no dipole correction. Our script moved the atoms by velocity Verlet, with a varying time step. The slab was relaxed in r²SCAN, to forces of 0.03 eV/Å, and starts at rest, with no thermal or zero-point motion. The O arrives as a neutral atom with 25 eV far from the surface, and stands for an ion that has been neutralised on its way in. It starts 1.0 Å beyond a bond's length, without spin, which the metal would soon quench, and at the speed that gives the total energy of the spin-polarised atom far away. The atoms at the slab's back are on weak springs, with friction and a mass of at least 16 daltons, so that they take up the shock as a deep solid would. Atoms over 5.4 Å to the side of the first contact have a weaker friction, which takes up what would have spread sideways, unless the projectile has touched them or they're off their sites. Spin-polarised states are tried as atoms come loose, but only for H and for those with two or more unpaired electrons when free, and not always for fast ones, which can be taken out from 1 Å beyond a bond's length. If a trial's state is lower, and the atom or group that gains the moment is loose, that gets the difference back as motion, having been pulled back by too high a state. Otherwise the difference is lost. Whatever comes clear of the slab is taken out of the cell, and its energy is corrected for the rest of its way by calculating it and the slab apart. The run ends 60 fs after the last atom had 1 eV or was on its way out, or at a limit of time or steps. It goes on for up to 510 fs after the hardest collision while a halogen, or a projectile heavier than He, is driven in and most of the energy is potential, since it may then rebound. If a bond has changed, an atom other than H is over 2 Å from its place, or the slab has gained or lost an atom, it's then relaxed with its back held, which is a sudden quench. Any fall to another spin state that VASP made by itself, between trials, counts in the total's error.", "surface": "The slab was cut from the bulk crystal, with 5 atomic layers. The lowest 2 are held at the bulk's places. For this impact it was repeated sideways, to 2.17 times the area. The cell is W₁₃₀, over 184 Å², and 8.9 Å thick. Here only 26 atoms count as its back, and the rest are free.", "known_errors": "This is one trajectory, and no yield or mean. The first collision changes smoothly with the aim and the energy, but what leaves and what damage stays can change wholly with a shift of a few tenths of an Å, as a real surface's vibrations would bring. The surface is undamaged, where one under a plasma is soon disordered. The electrons stay in their ground state, so an ion's neutralisation energy and any heating of the electrons are left out. Along the part of its path that lies no more than 1 Å outside the slab, Lindhard and Scharff's formula puts the projectile's loss to them at 2.0 eV (8% of its energy), which is only a rough guide for so slow an atom. The usual cells' sizes and frictions were tested with the learned potential NEP89 and a ZBL repulsion, on 780 impacts of Ar at 25 to 75 eV on 13 surfaces, against cells of about 800 to 1,500 atoms, which for the amorphous ones were wider but no deeper. The projectile's fate was the same in 97%, and the energy that it kept differed by a mean 0.4% of the impact's. Where either cell lost an atom off its top, both lost as many in about 70%. The counts of broken bonds differed by 28% of their mean. This sort of impact hasn't been checked against measurements.", "depths": "Depths count down from the host's top, which is the highest atom of its own elements in the slab at rest, outside any loose molecule, and are negative above that. Bonds are judged by distance.", "first_atoms_near_the_line_of_flight_in_r²SCAN": [{"atom": "W", "depth_Å": 0.0, "off_the_line_by_Å": 0.87, "bonded_to": "10 W", "its_shortest_bond_Å": 2.67, "Bader_charge_e": -0.06}, {"atom": "W", "depth_Å": 2.15, "off_the_line_by_Å": 0.84, "bonded_to": "14 W", "its_shortest_bond_Å": 2.67, "Bader_charge_e": 0.05}, {"atom": "W", "depth_Å": 4.4, "off_the_line_by_Å": 0.87, "bonded_to": "14 W", "its_shortest_bond_Å": 2.74, "Bader_charge_e": 0.01}, {"atom": "W", "depth_Å": 6.64, "off_the_line_by_Å": 0.84, "bonded_to": "14 W", "its_shortest_bond_Å": 2.67, "Bader_charge_e": 0.05}], "the_hardest_collision": {"about": "The step with the greatest force on the projectile, before anything had left. Its potential energy counts from the slab at rest and the projectile far away, and is a single point in each method on r²SCAN's structures. ", "fs": 13.7, "depth_Å": -0.8, "nearest_atom": "W", "distance_Å": 1.26, "r²SCAN_force_eV_per_Å": 89.3, "the_projectile's_kinetic_energy_eV": 13.88, "potential_energy_eV": {"r²SCAN": 10.39, "r²SCAN+rVV10": 10.28, "PBEsol": 9.67, "RPBE": 11.3}, "the_methods'_spread": "1.63 eV, which is 7% of the impact's energy"}, "tests": [{"test": "The whole impact again in PBEsol, on the slab relaxed in that at the same lattice", "outcome": "The O is reflected, and keeps 17.41 eV (69.6% of its energy). Nothing else leaves within 148 fs. No bond is left broken or new.", "the_projectile's_greatest_depth_Å": -0.49, "the_fastest_recoil_eV": 3.46}, {"test": "The whole impact again in RPBE, on the slab relaxed in that at the same lattice", "outcome": "The O is reflected, and keeps 17.72 eV (70.9% of its energy). Nothing else leaves within 134 fs. No bond is left broken or new.", "the_projectile's_greatest_depth_Å": -0.52, "the_fastest_recoil_eV": 3.47}], "starting_structure": {"about": "36 atoms at and beneath the first contact, relaxed in r²SCAN. All places are in Cartesian Å, with x and y from the aim, and z from the host's top. The line of flight crosses x = y = 0 at z = 2.00.", "cell": [[8.579, -10.784, 0.0], [13.821, 4.044, 0.0], [0.0, 0.0, 22.9]], "atoms": ["W -0.59 -0.64 0.00", "W -0.11 2.05 0.00", "W 2.27 0.71 0.00", "W 1.80 -1.99 0.00", "W -2.97 0.70 0.00", "W -1.06 -3.34 0.00", "W -3.45 -1.99 0.00", "W -2.49 3.40 0.00", "W 2.75 3.40 0.00", "W 4.66 -0.64 0.00", "W 0.37 4.75 0.00", "W 1.32 -4.69 0.00", "W 4.18 -3.34 0.00", "W 5.13 2.05 0.00", "W -5.35 2.05 0.00", "W -5.83 -0.64 0.00", "W 0.84 0.03 -2.15", "W -1.54 1.38 -2.15", "W -2.02 -1.32 -2.15", "W 0.37 -2.67 -2.15", "W 1.32 2.73 -2.15", "W 3.23 -1.32 -2.15", "W 3.70 1.38 -2.15", "W -1.06 4.07 -2.15", "W -4.40 0.03 -2.15", "W -2.49 -4.01 -2.15", "W -3.92 2.73 -2.15", "W 2.75 -4.01 -2.15", "W -0.11 -5.36 -2.15", "W -0.59 -0.64 -4.40", "W -0.11 2.05 -4.40", "W 2.27 0.70 -4.40", "W 1.80 -1.99 -4.40", "W -2.97 0.70 -4.40", "W -1.06 -3.34 -4.40", "W -3.45 -1.99 -4.40"]}, "run_times": ["r²SCAN relaxation in VASP, 2 runs (130 atoms): 6,508 to 8,967 s each on 32 vCPUs (AMD EPYC).", "single points of a free atom or molecule in VASP, in several spin states (r²SCAN) (1 atoms): 85 s on 16 vCPUs (AMD EPYC).", "a leg of a r²SCAN trajectory in VASP, 7 runs (131 atoms): 7,306 to 22,768 s each on 32 vCPUs (AMD EPYC, Intel Xeon).", "single points in VASP (r²SCAN, r²SCAN+rVV10, PBEsol, RPBE), 2 runs (130 to 131 atoms): 1,483 to 1,585 s each on 32 vCPUs (AMD EPYC, Intel Xeon).", "single points of a free atom or molecule in VASP, in several spin states (r²SCAN, r²SCAN+rVV10, PBEsol, RPBE) (1 atoms): 234 s on 16 vCPUs (AMD EPYC).", "r²SCAN single point in VASP, with Bader's charges by critic2 (130 atoms): 938 s on 32 vCPUs (AMD EPYC).", "a relaxation in VASP, with no result: 1,906 s on 32 vCPUs (Intel Xeon).", "PBEsol relaxation in VASP (130 atoms): 4,685 s on 32 vCPUs (AMD EPYC).", "single points of a free atom or molecule in VASP, in several spin states (PBEsol) (1 atoms): 18 s on 16 vCPUs (AMD EPYC).", "a leg of a PBEsol trajectory in VASP, 3 runs (131 atoms): 11,007 to 12,170 s each on 32 vCPUs (AMD EPYC).", "RPBE relaxation in VASP (130 atoms): 5,555 s on 32 vCPUs (AMD EPYC).", "single points of a free atom or molecule in VASP, in several spin states (RPBE) (1 atoms): 15 s on 16 vCPUs (AMD EPYC).", "a leg of a RPBE trajectory in VASP, 3 runs (131 atoms): 11,602 to 12,325 s each on 32 vCPUs (AMD EPYC, Intel Xeon)."]}